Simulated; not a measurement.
{"reaction": "GaF3 + (CH3)2NNH2 → Ga(CH3N(CH3)NH)F2 + HF", "what": "Protolysis in the gas: the CH3N(CH3)NH of (CH3)2NNH2 takes the place of F on Ga, and that leaves with its H.", "about": "One reaction of two uncharged molecules in the gas. The first is a precursor for atomic layer or chemical vapour deposition, a fragment of one or the product of its earlier exchanges, and the other a co-reactant, etchant, by-product or radical that it may meet. Such reactions run where doses overlap, and are only analogues of those on a surface. The reaction was listed by rule, so the same pair may react faster in another way, and its molecules may never have been made. Each is taken as a monomer, though some, such as BH3 and many of Al's, dimerise. Formulas show which atoms are joined, and no multiple bonds.", "method": {"program": "PySCF 2.15.1, in Gaussian basis sets with density fitting. Elements beyond Kr have scalar-relativistic core potentials, and lighter ones no relativity.", "search": "The learned potential OrbMol-v2 searched each molecule's shapes, conformers and spins. It sought the path from random guesses with the bonds half made, and by drawing the free molecules together, and followed each saddle down on both sides. Isomers of one complex are taken to interconvert freely.", "structures": "The lowest few forms of each molecule and the lowest path's saddles were relaxed in ωB97X-D3(BJ), in def2-TZVP with def2-SVP on C and H. So were that path's intermediates, and the reactants' complex and the deepest one where the potential binds them by over 34 kJ/mol, in one whole spin. That functional also gave the harmonic vibrations (by finite differences), the dipoles, the Mayer bond orders and the Hirshfeld charges, whose free atoms are spherical, spin-restricted Hartree–Fock ones.", "energies": "Single points on those structures in def2-TZVPD, with no counterpoise correction. ωB97M-V is the main method, and each molecule has the spin that is lowest in it. Open shells are unrestricted, and so is a singlet saddle, pair's complex or molecule with a partly filled d shell, where ωB97X-D3(BJ) finds that lower. Those states were tested for stability only in that functional, from which the others start. The d⁰ molecules of Cr, Ru and Os were tested too, unless a doubt says otherwise, but are taken as open shells only where all four functionals prefer that by 8 kJ/mol or more, since exact exchange favours it. Other singlet molecules are restricted and untested. r²SCAN has no exact exchange, and usually puts barriers too low. Spin–orbit coupling is left out, but for the levels of free O, OH and halogen atoms, which are from separate first-order PBE0 runs in our DFT code.", "CCSD(T)": "On restricted Hartree–Fock orbitals with a frozen core, in def2-TZVPP, plus MP2's change on going to def2-QZVPP. It isn't extrapolated to a complete basis. Transition metals' outer s and p shells, and the d shells of Ga to Br and In to I, are correlated in these valence bases with no counterpoise correction, which overbinds their saddles and complexes (by up to 26 kJ/mol, or 39%, in a few tests in MP2).", "thermal_terms": "Ideal gases at 1 bar, of rigid rotors with unscaled harmonic vibrations, each in one conformer. The entropy of modes under about 100 cm⁻¹ is damped by Grimme's formula. All the methods share these terms.", "rates": "Transition-state theory from the free reactants over each saddle, with Eckart's tunnelling. That is in series with their meeting, as hard spheres 5 Å across, and with the products' parting, by detailed balance with such a meeting (or for a single product, with its falling apart at kT/h). They're forward rates, in the limit of high pressure, with any complex in a steady state. An error of 10 kJ/mol changes one eightfold at 300 °C. The shared entropies' error can be tenfold too, and isn't in the spread."}, "known_errors": ["Against measurements on small molecules, ωB97M-V missed three of our five marks. Its reaction enthalpies are off by 7 kJ/mol on average (8%) in 27 cases with no transition metal, which passed, and by 20 (24%) in 14 with one, which missed. Its 16 rates of abstraction are off threefold on average, which passed. Its 12 other rates are off twentyfold, and their changes between like cases by 106%, which missed. The worst are its only two of transition metals: Ti(NMe2)4 with NH3 is ten million times too slow, for no known reason, and Fe(CO)4 with H2, which changes spin, 20,000 times too fast. Its 20 activation energies are off by 7 kJ/mol (42%), which missed. In that order CCSD(T), which lacks that Ti case, is off by 6%, 16%, elevenfold, eightfold and 21%. Four more cases have no calculated rate. Nearly all the rates are of silanes and germanes, and none is of Mo, W, Ru, Rh or Ir, nor of an exchange between centres, a silylation, an addition to an oxo or a transfer of O.", "In 47 random cases with a rate, most of them small, a separate search from other random starts gave one over ten times higher in 1 (2%), by 300,000 times, and over ten times lower in 2.", "DFT refines only the potential's lowest saddle for a stage, unless that fails. "], "molecules": {"GaF3": {"spin": "singlet", "reacting_bonds": ["Ga–F 1.73 Å, order 1.06"], "charges_e": ["Ga +0.83"], "dipole_D": 0.02, "symmetry_number": 6}, "(CH3)2NNH2": {"spin": "singlet", "reacting_bonds": ["H–N 1.01 Å, order 0.99"], "dipole_D": 1.7, "symmetry_number": 1}, "Ga(CH3N(CH3)NH)F2": {"spin": "singlet", "reacting_bonds": ["Ga–N 1.79 Å, order 1.21; summed over that group's 2 donor atoms, 1.23"], "charges_e": ["Ga +0.71"], "dipole_D": 4.12, "symmetry_number": 1}, "HF": {"spin": "singlet", "reacting_bonds": ["H–F 0.93 Å, order 0.97"], "dipole_D": 1.9, "symmetry_number": 1}}, "reaction_enthalpy_at_298_K_kJ_mol": {"ωB97M-V": 25.3, "PW6B95-D3(BJ)": 25.9, "PBE0-D3(BJ)": 22.3, "r²SCAN-D4": 29.1, "CCSD(T)": 19.4, "range": "9.7 kJ/mol, 40% of their mean size", "signs": "agree"}, "of_which_zero_point_kJ_mol": -9.3, "reaction_entropy_at_298_K_J_mol_K": -18.6, "ωB97M-V_reaction_free_energy_at_1_bar_kJ_mol": {"100 °C": 32.9, "200 °C": 35.6, "300 °C": 38.2, "400 °C": 40.8}, "paths": [{"whole_spin": "singlet", "tries": 64, "path": "The lowest found. A lower one may exist.", "stages": [{"no_barrier": "On the potential the free products can fall together into the reactants' complex with no barrier. ωB97X-D3(BJ) single points at 20 places on that approach, from +1 to -210 kJ/mol over those molecules in their lowest spins, show none over 4 kJ/mol, though one between two of them wouldn't show, and that functional and basis tend to bind more than ωB97M-V does."}], "lowest_complexes_found": [{"what": "the reactants' complex", "enthalpy_over_the_free_reactants_at_298_K_kJ_mol": {"ωB97M-V": -178.8, "PW6B95-D3(BJ)": -170.8, "PBE0-D3(BJ)": -173.7, "r²SCAN-D4": -184.0, "range": "13.2 kJ/mol, 7% of their mean size", "signs": "agree"}, "entropy_at_298_K_J_mol_K": -169.2, "parting": ["Ga–F 1.77 Å, order 0.94", "H–N 1.02 Å, order 0.97"], "forming": ["Ga–N 2.02 Å, order 0.57; summed over that group's 2 donor atoms, 0.62", "H–F 2.58 Å, order 0.00"], "charge_on_the_first_reactants_atoms_e": -0.39}]}], "rates": {"no_saddle": "The methods enter only by the reaction's free energy, so their agreement says nothing of the rate's error.", "°C": [100, 200, 300, 400], "log10_rate_constant_cm3_per_molecule_and_s": {"ωB97M-V": [-13.9, -13.2, -12.7, -12.3], "PW6B95-D3(BJ)": [-14.0, -13.2, -12.7, -12.4], "PBE0-D3(BJ)": [-13.5, -12.8, -12.4, -12.1], "r²SCAN-D4": [-14.4, -13.6, -13.0, -12.6], "CCSD(T)": [-13.1, -12.5, -12.1, -11.9], "range": [1.3, 1.1, 0.9, 0.7]}, "ωB97M-V_log10_chance_per_collision": [-4.4, -3.8, -3.3, -3.0], "ωB97M-V_limited_at_300_°C_by": "the products' parting, so this is only a ceiling, and the need to line up can make the real rate far lower"}, "doubts": ["Some of these results are doubtful; see the notes after them."], "notes_on_the_results": {"doubts": ["At 100 °C and 1 bar a complex's free energy in ωB97M-V is 115 kJ/mol under both the free reactants' and the products'. So once collisions have cooled it the pair can be held there, and the products may come far more slowly than this rate, which counts only free reactants."]}, "run_times": ["search over shapes, conformers and spins, with the learned potential OrbMol-v2, 4 runs (2 to 14 atoms): 12 to 42 s each on 4 vCPUs (AMD EPYC, Intel Xeon).", "ωB97X-D3(BJ) relaxations and vibrations, and single points in four functionals, in PySCF, 3 runs (2 to 12 atoms): 10 to 291 s each on 4 vCPUs (AMD EPYC, Intel Xeon).", "ωB97X-D3(BJ) relaxations and vibrations, and single points in four functionals, in PySCF (14 atoms): 603 s on 8 vCPUs (Intel Xeon).", "search for a reaction's path, with the learned potential OrbMol-v2 (16 atoms): 505 s on 16 vCPUs (AMD EPYC).", "ωB97X-D3(BJ) single points along a path, in PySCF (16 atoms): 304 s on 8 vCPUs (AMD EPYC).", "ωB97X-D3(BJ) relaxation of a complex, its vibrations, and single points in four functionals, in PySCF (16 atoms): 918 s on 8 vCPUs (AMD EPYC).", "CCSD(T) in a triple-zeta basis, and MP2 in that and a quadruple-zeta one, in PySCF, 2 runs (2 to 4 atoms): 4 to 91 s each on 4 vCPUs (AMD EPYC, Intel Xeon).", "CCSD(T) in a triple-zeta basis, and MP2 in that and a quadruple-zeta one, in PySCF (12 atoms): 357 s on 8 vCPUs (AMD EPYC).", "CCSD(T) in a triple-zeta basis, and MP2 in that and a quadruple-zeta one, in PySCF (14 atoms): 2,180 s on 16 vCPUs (AMD EPYC)."]}